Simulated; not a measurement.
{"formula": "Ba2Bi2Si4O13", "space_group": "C2/c", "property": "lattice thermal conductivity", "of": {"temperature_K": 300}, "method": {"name": "the phonons' Boltzmann equation with three-phonon, four-phonon and isotope scattering, and wave-like tunnelling between branches, on forces from r²SCAN", "program": "The DFT code, phono3py 4.13 and FourPhonon 1.3, with our own scripts for the force constants", "known_error": "In our test of r²SCAN near 300 K on 44 crystals that are bonded in three dimensions, it lay typically 13% above single crystals' measured values and 50% above polycrystals', and one in ten was off by a factor of 2."}, "notes": ["The crystal is taken as perfectly ordered, and any mixing of its elements on one kind of site, as in a solid solution, would usually lower the conductivity, and greatly if their masses differ widely.", "The conductivity is a mean over directions, for the perfect lattice as it is at 0 K, whether or not that survives to this temperature.", "The force constants were fitted to the forces in 70 randomly displaced supercells, with Born charges found by perturbation theory with r²SCAN.", "The strongest bonds set the cubic forces' share, which says little of a loosely held atom.", "The carriers' medians are weighted by the heat that each mode carries, and that of the free path needn't be the product of the other two. These medians follow whichever modes still carry the heat, so more scattering can raise them.", "Branches are counted from the lowest at each wavevector.", "The phonons' mesh has 126 wavevectors, and a listed mode's share of the heat is that of all its equivalent wavevectors together. The modes nearest Γ also stand for the longer waves that the mesh misses, so their shares, and those of the lowest frequencies, depend on the mesh.", "Tunnelling between branches is in the conductivity, and is left out of the shares of the heat and of the medians.", "Wavevectors q are in the reciprocal axes of the conventional cell.", "The vibrations are calculated without spin–orbit coupling, which can shift them with such heavy atoms.", "The remaining notes are on the crystal's structure and ground state.", "With spin–orbit coupling a gap in r²SCAN is usually too narrow, so it needn't be nearer the real one than the gap without."], "caution": "The crystal's structure or ground state is in some doubt; see the notes after the results.", "structure": {"cell": {"a": 13.244, "b": 5.481, "c": 17.111, "beta": 102.69}, "sites": [["Ba", "8f", 0.1763, 0.0057, 0.3273], ["Bi", "8f", 0.1205, 0.0425, 0.0777], ["Si", "8f", 0.061, 0.4435, 0.6793], ["Si", "8f", 0.1318, 0.4673, 0.4516], ["O", "4e", 0, 0.6308, 0.25], ["O", "8f", 0.0248, 0.391, 0.9044], ["O", "8f", 0.1052, 0.2819, 0.1897], ["O", "8f", 0.1083, 0.1783, 0.4555], ["O", "8f", 0.152, 0.2449, 0.6844], ["O", "8f", 0.1694, 0.4073, 0.0381], ["O", "8f", 0.2124, 0.4946, 0.8915]], "relaxed_in": "r²SCAN", "starting_structure": "a guess, made by putting other elements into another crystal's structure, and relaxing or resizing it with learned potentials"}, "values": {"conductivity_W_per_m_K": 1.6, "conductivity_by_axis_W_per_m_K": {"a": 1.4, "b": 1.6, "c": 1.9}, "principal_conductivities_W_per_m_K": [1.3, 1.6, 2.0], "isotopically_pure_conductivity_W_per_m_K": 1.6, "conductivity_in_100_nm_grains_W_per_m_K": 1.4, "conductivity_by_axis_within_one_100_nm_grain_W_per_m_K": {"a": 1.1, "b": 1.4, "c": 1.6}, "frequency_below_which_heat_is_carried_in_100_nm_grains_cm-1": {"50%": 45, "90%": 307}, "percent_of_heat_by_the_lowest_three_branches_in_100_nm_grains": 52, "lattice_thermal_diffusivity_mm2_per_s": 0.79, "isochoric_heat_capacity_MJ_per_m3_K": 2.04, "heat_carriers": {"median_free_path_nm": 18, "median_speed_km_per_s": 2.1, "median_lifetime_ps": 8.1, "percent_of_heat_capacity_that_carries_half_the_heat": 0.62}, "frequency_below_which_heat_is_carried_cm-1": {"50%": 38, "90%": 232}, "percent_of_heat_by_frequency_cm-1": {"0 to 50": 66, "50 to 100": 15, "100 to 150": 4, "150 to 200": 3, "200 to 250": 2, "250 to 300": 2, "300 to 350": 1, "350 to 400": 1, "400 to 450": 2, "over 450": 4}, "percent_of_heat_by_branch": {"1": 22, "2": 21, "3": 18, "4": 6, "5": 6, "6": 1, "7 to 126": 26}, "modes_that_carry_the_most_heat": [{"branch": 1, "at": "q = (0, 0, 1/3)", "equivalent_wavevectors": 2, "frequency_cm-1": 19, "speed_km_per_s": 2.8, "lifetime_ps": 44, "percent_of_heat": 4.7}, {"branch": 3, "at": "q = (0, 0, 1/3)", "equivalent_wavevectors": 2, "frequency_cm-1": 32, "speed_km_per_s": 4.5, "lifetime_ps": 15, "percent_of_heat": 4.3}, {"branch": 2, "at": "q = (0, 1/7, 1/3)", "equivalent_wavevectors": 4, "frequency_cm-1": 25, "speed_km_per_s": 2.2, "lifetime_ps": 20, "percent_of_heat": 3.1}, {"branch": 2, "at": "q = (0, 0, 1/3)", "equivalent_wavevectors": 2, "frequency_cm-1": 20, "speed_km_per_s": 3.0, "lifetime_ps": 24, "percent_of_heat": 3.0}, {"branch": 2, "at": "q = (1/3, 0, 0)", "equivalent_wavevectors": 2, "frequency_cm-1": 23, "speed_km_per_s": 2.6, "lifetime_ps": 24, "percent_of_heat": 2.9}, {"branch": 1, "at": "q = (1/3, 1/7, 0)", "equivalent_wavevectors": 4, "frequency_cm-1": 33, "speed_km_per_s": 2.4, "lifetime_ps": 15, "percent_of_heat": 2.6}, {"branch": 3, "at": "q = (1/3, 0, 0)", "equivalent_wavevectors": 2, "frequency_cm-1": 35, "speed_km_per_s": 3.4, "lifetime_ps": 12, "percent_of_heat": 2.5}, {"branch": 2, "at": "q = (1/3, 0, −1/3)", "equivalent_wavevectors": 2, "frequency_cm-1": 24, "speed_km_per_s": 2.4, "lifetime_ps": 24, "percent_of_heat": 2.4}], "heat_capacity_weighted_anharmonic_linewidth_percent_of_frequency": 2.7, "cubic_forces_at_classical_thermal_displacements_percent_of_harmonic": 14, "four_phonon_percent_of_heat_carrying_phonons_scattering": 13, "tunnelling_percent_of_conductivity": 26}, "ground_state": {"method": "r²SCAN", "program": "dft", "energy_above_hull_meV_per_atom": 0, "magnetic_order": "none"}, "notes_on_the_results": {"notes": ["The direction of the lowest principal value lies 11° from the normal to b and c.", "The conductivity would be 12% higher without four-phonon scattering, and unchanged in the relaxation-time approximation.", "Our own correction for the longest sound waves, which phono3py's mesh samples poorly, gives 13% of the conductivity.", "The grains' walls are taken to scatter every phonon. The conductivity in grains includes 0.42 W/(m K) of tunnelling, which was calculated again with the walls' scattering added to the modes' widths. The values by axis within one grain include tunnelling.", "Tunnelling isn't calculated again for the mean values without four-phonon scattering and with one isotope of each element, but is held at 0.42 W/(m K).", "By the fitted force constants, the lowest optical mode at Γ is 47 cm⁻¹, moving the atoms mostly along a, with 51% of its kinetic energy on Bi, 29% on Ba and 14% on O; and the lowest mode of the waves that double the cell, at the zone-boundary point q = (1, 0, 0), is 26 cm⁻¹, moving the atoms mostly along b, with 49% of its kinetic energy on Bi, 24% on Ba and 21% on O. Under 40 cm⁻¹ the fit can be off by tens of cm⁻¹, and can hide a weak instability. A mode can be low because its atoms are heavy, so these shares needn't show which atom is held most loosely.", "A separate calculation of its harmonic spectrum, by frozen waves, found no imaginary mode at its own wavevectors.", "The remaining notes are on the crystal's structure and ground state.", "The ground state's band edges weren't searched for again with spin–orbit coupling, so its gap with that may be too wide.", "Without spin–orbit coupling, a wide gap in r²SCAN of an oxide of Bi is typically within about 10% of the measured edge of absorption."]}, "run_times": {"this_property": ["Drawing of randomly displaced supercells: 5 s on 4 vCPUs (AMD EPYC).", "r²SCAN single point, 74 runs: from 14 s (210 atoms, 1 k-point) to 1.8 min (210 atoms, 3 k-points) on 16 vCPUs, summing to 48 min.", "r²SCAN DFPT permittivity and Born charges with their ground state (42 atoms, 25 k-points, further k-points of its own for the field's response): 49 s on 16 vCPUs (Intel Xeon).", "phono3py and FourPhonon, phonon Boltzmann transport with three-phonon scattering and randomly sampled four-phonon processes, after a fit of force constants to given forces (42 atoms, 126 three-phonon q-points): 19 min on 16 vCPUs (AMD EPYC).", "Together these used 18 vCPU-hours."]}}